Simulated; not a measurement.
{"property": "segregation of a dopant, solute or vacancy to a planar fault", "host": "Mo", "host_structure": "bcc", "fault": "top of the slip by 1/2[1 -1 1] on (1 1 0)", "guest": "Au on a site of Mo", "series": ["Guests on sites of Mo at the top of the slip by 1/2[1 -1 1] on (1 1 0) in bcc Mo"], "definition": "A segregation energy is that of the cell with the guest at a site, less that with it at the reference, 10.1 Å from the fault's middle. A negative one means that the fault binds the guest. The crystal has slipped by 0.50 of the vector, where its energy is highest, so a negative one lowers the barrier to slip.", "method": "r²SCAN, with plane waves and PAW, in a fixed periodic cell of 120 sites, in which the faults lie 22 Å apart and the guest 8.9 Å from its images. The learned potential PET-MAD, which knows no charge, relaxed 15 starts, with the guest or its neighbours pushed off each site. r²SCAN relaxed every atom, from each ideal site, keeping each start's symmetry, with each atomic plane's centre held sideways. The plane waves faded out smoothly about a cutoff of 450 eV, with Gaussian smearing of 0.2 eV, and energies are taken to zero width. It was relaxed on 4×3×1 k-points, and its energy is on 7×6×2 (generalised). The DFT code's search for lower electronic states ran on each final structure, on the coarser mesh, and included magnetic ones. PBEsol and RPBE repeated the main sites as single points on r²SCAN's structures, at 330 and 330 eV. The structures were scaled by 0.993 for PBEsol and 1.008 for RPBE, which brings the pure host to that functional's own volume. There is no spin–orbit coupling, and no vibration or temperature. Neighbours are listed out to 3.33 Å, or to 1.22 times the nearest one's distance if that is more.", "known_errors": "These segregation energies haven't been checked against measurements. Wider or longer cells, or denser k-meshes, moved the energies of ten substitutional solutes in nonmagnetic elemental metals by 0.005 eV (5%) on average, and at most by 0.02. Larger cells weren't tried in compounds. A search with three times the starts and no symmetry changed one of 13 cases drawn at random, none of them an interstitial, by over 0.01 eV. That was Ni in TiN, by 0.06, which can leave its site in several directions. A metal's expansion is an estimate, corrected by the finer mesh's stress and a guessed stiffness, and can differ by 0.05 Å from its relaxed structure's.", "segregation_energy_on_the_site_nearest_the_fault's_middle_eV": {"r2SCAN": -1.028, "PBEsol": -0.979, "RPBE": -0.946}, "agreement": "The methods agree on the sign. They span 0.082, or 8% of their mean size.", "sites": [{"height_ang": -1.21, "segregation_energy_eV": {"r2SCAN": -1.028, "PBEsol": -0.979, "RPBE": -0.946}, "r2SCAN": {"without_the_guest": {"neighbours_ang": "2 Mo at 2.723, 4 Mo at 2.729, 2 Mo at 2.787, 2 Mo at 3.145, 2 Mo at 3.151", "bader_charge_e": -0.01}, "neighbours_ang": "2 Mo at 2.766, 1 Mo at 2.777, 1 Mo at 2.782, 2 Mo at 2.792, 2 Mo at 2.838, 1 Mo at 3.080, 2 Mo at 3.089, 1 Mo at 3.092", "move_off_the_site_ang": 0.01, "bader_charge_e": -1.13, "segregation_on_the_coarser_mesh_eV": -1.038}}, {"height_ang": -3.44, "segregation_energy_eV": {"r2SCAN": -0.185, "PBEsol": -0.155, "RPBE": -0.149}, "r2SCAN": {"without_the_guest": {"neighbours_ang": "4 Mo at 2.723, 4 Mo at 2.729, 4 Mo at 3.146, 2 Mo at 3.151", "bader_charge_e": 0.0}, "neighbours_ang": "2 Mo at 2.792, 4 Mo at 2.799, 2 Mo at 2.827, 2 Mo at 3.026, 2 Mo at 3.112, 2 Mo at 3.148", "move_off_the_site_ang": 0.06, "bader_charge_e": -1.15, "segregation_on_the_coarser_mesh_eV": -0.191}}, {"height_ang": -5.66, "segregation_energy_eV": {"r2SCAN": 0.046}, "r2SCAN": {"without_the_guest": {"neighbours_ang": "2 Mo at 2.723, 6 Mo at 2.729, 2 Mo at 3.146, 4 Mo at 3.152", "bader_charge_e": 0.0}, "neighbours_ang": "6 Mo at 2.797, 2 Mo at 2.806, 4 Mo at 3.102, 2 Mo at 3.112", "move_off_the_site_ang": 0.01, "bader_charge_e": -1.15, "segregation_on_the_coarser_mesh_eV": 0.041}}, {"height_ang": -7.89, "segregation_energy_eV": {"r2SCAN": 0.01}, "r2SCAN": {"without_the_guest": {"neighbours_ang": "8 Mo at 2.729, 6 Mo at 3.151", "bader_charge_e": 0.0}, "neighbours_ang": "4 Mo at 2.796, 4 Mo at 2.802, 4 Mo at 3.106, 2 Mo at 3.109", "move_off_the_site_ang": 0.0, "bader_charge_e": -1.15, "segregation_on_the_coarser_mesh_eV": -0.002}}, {"height_ang": -10.11, "role": "the reference", "stands_at_eV": 0.0, "r2SCAN": {"without_the_guest": {"neighbours_ang": "8 Mo at 2.729, 6 Mo at 3.151", "bader_charge_e": 0.0}, "neighbours_ang": "3 Mo at 2.797, 5 Mo at 2.801, 2 Mo at 3.104, 4 Mo at 3.109", "move_off_the_site_ang": 0.0, "bader_charge_e": -1.15}}], "change_in_the_fault's_energy_for_each_percent_of_those_sites_mJ_per_m2": {"about": "It's an estimate for dilute guests spread at random, with no segregation. One part sums the energies on the 6 atomic planes of Mo nearest the fault, and is uncertain by about 1.4, from the reference alone. The other is from the fault's own stress, as each per cent changes the lattice by +0.032%, taken as alike along all axes.", "r2SCAN": -52.6, "its_parts": {"from_the_sites": -53.3, "from_the_lattice": 0.7}}, "relaxation_volume_at_the_reference_from_the_cell's_pressure_r2SCAN_ang3": 1.5, "clean_fault_r2SCAN": {"energy_mJ_per_m2": 1555, "expansion_along_the_normal_ang": 0.18, "volume_for_each_site_ang3": 15.77}, "perfect_crystal_r2SCAN": {"space_group": "Im-3m (229)", "unstrained_cell_to_which_the_indices_refer": {"a_ang": 3.151, "b_ang": 3.151, "c_ang": 3.151, "alpha": 90.0, "beta": 90.0, "gamma": 90.0}, "bulk_modulus_at_fixed_shape_and_sites_GPa": 272}, "structures_r2SCAN": {"about": "The atoms are those nearest the guest, in Å from it, with z along the fault's normal.", "cell_ang": [[7.277, -5.145, 0.0], [1.819, 10.291, 0.0], [0.455, -1.286, 22.457]], "at_a_height_of_-1.21_ang": ["Au 0.000 0.000 0.000", "Mo -0.931 -1.314 -2.249", "Mo 0.930 1.318 -2.247", "Mo 1.378 -0.025 2.411", "Mo -1.381 0.036 2.414", "Mo 2.791 -0.014 0.071", "Mo -2.792 0.014 0.073", "Mo -0.949 2.675 0.008", "Mo 0.949 -2.676 0.005", "Mo -1.772 -2.519 -0.001", "Mo 1.771 2.528 -0.002", "Mo 1.791 -1.259 -2.183", "Mo -1.789 1.263 -2.183", "Mo -0.484 -2.599 2.459", "Mo 0.484 2.607 2.459", "Mo 2.265 -2.527 2.419", "Mo -2.263 2.535 2.427", "Mo 0.001 0.003 -4.444", "Mo -3.642 -1.280 -2.215", "Mo 3.641 1.285 -2.213", "Mo 0.012 -3.864 -2.213", "Mo -0.013 3.868 -2.214", "Mo -3.634 2.581 -0.021", "Mo 3.190 2.573 2.418", "Mo -3.185 -2.577 2.421", "Mo 4.103 0.012 2.468", "Mo 0.455 -1.276 4.641", "Mo -0.455 1.280 4.641"], "at_the_reference": ["Au 0.000 0.000 0.000", "Mo -0.939 2.633 0.005", "Mo 0.936 -2.635 0.003", "Mo 2.798 -0.007 0.001", "Mo 0.935 1.319 -2.286", "Mo 0.934 1.319 2.286", "Mo -2.800 0.002 0.004", "Mo -0.938 -1.325 -2.285", "Mo -0.937 -1.322 2.288", "Mo -1.791 1.265 -2.196", "Mo 1.790 -1.268 -2.197", "Mo -1.791 1.266 2.203", "Mo 1.789 -1.269 2.202", "Mo 1.795 2.537 0.003", "Mo -1.796 -2.541 0.003", "Mo 3.637 -2.574 0.004", "Mo -0.004 3.864 -2.230", "Mo 3.644 1.284 -2.232", "Mo -0.001 -0.002 -4.463", "Mo -3.645 -1.287 -2.231", "Mo 3.644 1.283 2.237", "Mo -0.004 3.864 2.236", "Mo 0.003 -3.867 -2.231", "Mo 0.003 -3.867 2.235", "Mo -3.646 -1.287 2.237", "Mo -0.002 -0.002 4.472"]}, "run_times": ["r²SCAN relaxation of the perfect crystal, in the DFT code (1 atoms): 13 s on 8 vCPUs (AMD EPYC).", "r²SCAN single points of the perfect crystal, in the DFT code (10 atoms): 82 s on 8 vCPUs (AMD EPYC).", "r²SCAN relaxations and single points along a slip, in the DFT code (10 atoms): 1,217 s on 16 vCPUs (AMD EPYC).", "a search of a guest's sites and forms on the learned potential PET-MAD (120 atoms): 60 s on 16 vCPUs (AMD EPYC).", "r²SCAN runs of the wide cell without a guest, in the DFT code, 2 runs (120 atoms): 420 to 1,211 s each on 16 vCPUs (AMD EPYC).", "r²SCAN relaxation and single point of a guest at one site, in the DFT code, 5 runs (120 atoms): 2,106 to 2,989 s each on 16 vCPUs (AMD EPYC).", "PBEsol search for the perfect crystal's volume, in the DFT code (1 atoms): 5 s on 8 vCPUs (AMD EPYC).", "PBEsol single points on r²SCAN's structures, in the DFT code, 3 runs (120 atoms): 593 to 682 s each on 16 vCPUs (AMD EPYC).", "RPBE search for the perfect crystal's volume, in the DFT code (1 atoms): 6 s on 8 vCPUs (AMD EPYC).", "RPBE single points on r²SCAN's structures, in the DFT code, 3 runs (120 atoms): 670 to 907 s each on 16 vCPUs (AMD EPYC)."]}